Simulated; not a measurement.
{"formula": "ZrV(PO4)3", "space_group": "R3c", "property": "effective masses", "method": {"name": "r²SCAN without spin–orbit coupling or phonons, as the bare bands' conductivity masses, averaged over each edge's carriers at 300 K", "program": "The DFT code and BoltzTraP2 26.3.1"}, "notes": ["A carrier's mass is the harmonic mean over directions.", "The distance to the next band is the least at one k-point, among the states within 0.1 eV of the edge.", "Coordinates of k are in the reciprocal axes of the conventional cell.", "The remaining notes are on the crystal's structure and ground state.", "The gap in r²SCAN is typically 20 to 30% too narrow, by our tests."], "caution": "Some of these results are doubtful; see the notes after them.", "structure": {"cell": {"a": 8.657, "c": 21.88}, "sites": [["Zr", "6a", 0, 0, -0.0036], ["V", "6a", 0, 0, 0.2205], ["P", "18b", 0.0695, 0.3764, 0.2784], ["O", "18b", 0.0079, 0.1894, 0.5547], ["O", "18b", 0.0621, 0.194, 0.2679], ["O", "18b", 0.1245, 0.4539, 0.6204], ["O", "18b", 0.1888, 0.4645, 0.3345]], "relaxed_in": "r²SCAN", "starting_structure": "a guess, made by putting other elements into a known structure and scaling its cell"}, "values": {"electron_mass_mₑ": 5.3, "electron_masses_by_direction_mₑ": {"in the ab plane": 5.6, "along c": 4.8}, "electron_density_of_states_mass_mₑ": 11, "effective_density_of_conduction_states_at_300_K_per_cm3": 9.4e+20, "conduction_bottom_at": "zone-boundary point k = (0, 0.5, 1)", "distance_to_the_next_conduction_band_eV": 0.0, "hole_mass_mₑ": 5.7, "hole_masses_by_direction_mₑ": {"in the ab plane": 6.3, "along c": 4.9}, "hole_density_of_states_mass_mₑ": 14, "effective_density_of_valence_states_at_300_K_per_cm3": 1.3e+21, "valence_top_at": "Γ", "distance_to_the_next_valence_band_eV": 0.0}, "ground_state": {"method": "r²SCAN", "program": "dft", "energy_above_hull_meV_per_atom": 52, "magnetic_order": "none"}, "notes_on_the_results": {"notes": ["The valence band comes within 0.02 eV of its top at the zone-boundary point k = (0, 0.5, 1) too.", "Two bands meet at the valence top, to within 5 meV."], "on_the_method": {"known_error": "We have no test on bands as narrow as its electrons' and holes', whose masses depend strongly on the functional, and whose real carriers often hop as small polarons."}}, "run_times": {"this_property": ["r²SCAN single point with band energies, 5 runs (34 atoms, 3×3×3 k-mesh): from 12 s (bands at 19 k-points) to 83 s (bands at 320 k-points) on 16 vCPUs (AMD EPYC), summing to 4.8 min.", "r²SCAN single point with band energies (34 atoms, 3×3×3 k-mesh, bands at 1 k-point): 18 s on 4 vCPUs (AMD EPYC).", "BoltzTraP2, band interpolation and Boltzmann transport (34 atoms, 13 bands, 357 irreducible k-points): 5 s on 4 vCPUs (Intel Xeon).", "Together these used 78 vCPU-minutes."]}}